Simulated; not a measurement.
{"formula": "Ba2La3Sn4", "space_group": "P2_1/c", "property": "magnetic ground state among collinear orders", "method": {"name": "r²SCAN", "program": "dft", "known_error": "On metals with no moment on V to Ni or in an f shell in our tests, it told rightly whether a magnet has a net moment or is an antiferromagnet in 4 of 7, gave moments to 7 of 18 that have no magnetic order, and made weak magnets' moments several times too large. Its competing phases and elements may have used any of our builds. Put on one zero, their energies agreed within 0.13 meV per atom in nine of ten, but about one magnetic run in fifty ended in another state."}, "notes": ["The moments are spins alone, and a site's is that within a sphere whose radius is about 0.4 of its atom's shortest bond.", "A label such as La1 counts that element's sites, in the structure's order.", "The values with spin–orbit coupling rest on a further run, with no atom moved and the spins started along c. All the others leave it out.", "The polarisation is averaged over about 0.1 eV.", "r²SCAN can give a metal moments that are too large, or that the real one lacks, and can choose the wrong order."], "caution": "Some of these results are doubtful; see the notes after them.", "structure": {"cell": {"a": 8.856, "b": 8.996, "c": 8.617, "beta": 106.78}, "sites": [["Ba", "4e", 0.3071, 0.1773, 0.4292], ["La", "2a", 0, 0, 0], ["La", "4e", 0.2533, 0.6722, 0.2462], ["Sn", "4e", 0.0037, 0.6205, 0.8728], ["Sn", "4e", 0.4161, 0.5383, 0.6237]], "relaxed_in": "r²SCAN", "starting_structure": "a guess, made by putting other elements into another crystal's structure, and relaxing or resizing it with learned potentials"}, "values": {"magnetic_order": "ferromagnetic", "kind_of_order_is_decided_in_this_method": false, "net_moment_μB_per_formula_unit": 0.93, "magnetisation_T": 0.033, "site_moments_μB": {"La1": 0.19, "La2": 0.08}, "spin_polarisation_at_fermi_level_percent": 34, "with_spin_orbit": {"sizes_of_spin_moments_μB": {"La": {"from": 0.08, "to": 0.19}}, "net_spin_moment_μB_per_formula_unit": 0.93}, "without_it_on_the_same_k_points": {"sizes_of_spin_moments_μB": {"La": {"from": 0.08, "to": 0.19}}, "net_spin_moment_μB_per_formula_unit": 0.94}, "list_of_orders": [{"order": "parallel spins", "energy_meV_per_magnetic_atom": 0}, {"order": "spins opposed in none of the La1–La1 pairs at 6.23 Å and all at 8.86 Å", "energy_meV_per_magnetic_atom": 1.1}, {"order": "spins opposed in 1/4 of the La1–La1 pairs at 6.23 Å and all at 8.86 Å", "energy_meV_per_magnetic_atom": 12.7}, {"order": "spins opposed in half of the La1–La1 pairs at 6.23 Å and all at 8.86 Å", "energy_meV_per_magnetic_atom": 22}, {"order": "spins opposed in all of the La1–La1 pairs at 6.23 Å and all at 8.86 Å", "energy_meV_per_magnetic_atom": 25}]}, "ground_state": {"method": "r²SCAN", "program": "dft", "energy_above_hull_meV_per_atom": 0}, "notes_on_the_results": {"notes": ["By their coarse meshes of k-points, the list's energies can be several meV off.", "The magnetic order is undecided, since the lowest states are too close to rank with confidence. One of them has opposed spins and no net moment, and the values are for another.", "This is the lowest state found from eight collinear starts. The list's distances and energies, per magnetic atom, are from rougher runs with fewer k-points, on the structure relaxed from parallel spins. With the full k-points, and relaxed only where that promised a gain, the best other state lies 0.3 meV per magnetic atom higher. Most of the moment lies outside the spheres of the atoms that count as magnetic, so these energies aren't couplings between those atoms' spins. The list leaves out further states, from +22 up. The atoms that count as magnetic here are 1/3 of the La.", "The minority spin has a gap of 0.26 eV, with the Fermi level within 0.05 eV of its upper edge."]}}